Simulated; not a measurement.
{"series": "On AgCl(100), one Ag atom takes one NH₃ after another", "what_changes": "their number", "about": "These values are gathered from the members' own records, and the series may have further members that aren't given here. A pair of members is compared in the methods that have both. The methods disagree on it if two put it in opposite orders, each by more than any stated margin, and it's otherwise too close to tell if one is within that margin. Signs are counted likewise. A percentage is null where the mean size is within the margin. Agreement between methods doesn't show that they're right.", "quantities": [{"quantity": "the energy to take up the last ligand, in eV", "methods_and_checks": ["A model of a step in thermal atomic layer etching. Materials and reagents are varied systematically, so this pair needn't be a known or workable etch. Each value is the energy of its equation's right side less the left, so a large positive one is a very unfavourable step. What isn't in square brackets is a gas. Each gas is the one written molecule, though some would condense or form dimers, as those of Al and Ga do strongly. Plane-wave PAW DFT, with no zero-point terms. Learned potentials proposed the structures, r²SCAN+rVV10 converged them, and any other method is a single point on those. RPBE has no dispersion term, so can put a state that dispersion binds, as it does a large adsorbed molecule, far too high. This sort of step hasn't been checked against measurements on surfaces. With two or more ligands on the atom, one search alone can miss a far lower form. "], "members": [{"member": "1", "note": "[surface] + NH₃ → [Ag with 1 NH₃]. As it relaxed in r²SCAN+rVV10, the slab sheared. Every Ag now has another at about 3.1 Å, against 3.9 in the crystal, so this may not be the real face. Its own record lists a doubt.", "r²SCAN+rVV10": -0.84, "HSE06-D3(BJ)": -0.65, "rev-vdW-DF2": -0.72, "RPBE": -0.11, "ωB97M-V": -0.71}, {"member": "2", "note": "[Ag with 1 NH₃] + NH₃ → [Ag with 2 NH₃]. On the surface AgN₂H₆ is held as a cation, with a Bader charge of +0.9. With 2 NH₃, the Ag atom has moved 3.3 Å from its site, and is already partly removed. As it relaxed in r²SCAN+rVV10, the slab sheared. Every Ag now has another at about 3.1 Å, against 3.9 in the crystal, so this may not be the real face. Its own record lists a doubt.", "r²SCAN+rVV10": -0.57, "HSE06-D3(BJ)": -0.62, "rev-vdW-DF2": -0.67, "RPBE": -0.64, "ωB97M-V": -0.55}], "agreement": {"margin": 0.03, "all methods but RPBE": {"on_each_member's_sign": {"agree": 2, "disagree": 0}, "on_each_pair's_order": {"agree": 0, "disagree": 0, "too_close_to_tell": 1}}, "all methods": {"on_each_member's_sign": {"agree": 2, "disagree": 0}, "on_each_pair's_order": {"agree": 0, "disagree": 1}}, "HSE06-D3(BJ) against r²SCAN+rVV10": {"on_each_member's_sign": {"agree": 2, "disagree": 0}, "on_each_pair's_order": {"agree": 0, "disagree": 0, "too_close_to_tell": 1}, "mean_difference": 0.07, "mean_absolute_difference_as_percent_of_the_mean_size": 17.0, "mean_absolute_difference_in_changes_between_members_as_percent_of_their_mean_size": 88.9}, "rev-vdW-DF2 against r²SCAN+rVV10": {"on_each_member's_sign": {"agree": 2, "disagree": 0}, "on_each_pair's_order": {"agree": 1, "disagree": 0}, "mean_difference": 0.01, "mean_absolute_difference_as_percent_of_the_mean_size": 15.6, "mean_absolute_difference_in_changes_between_members_as_percent_of_their_mean_size": 81.5}, "ωB97M-V against r²SCAN+rVV10": {"on_each_member's_sign": {"agree": 2, "disagree": 0}, "on_each_pair's_order": {"agree": 1, "disagree": 0}, "mean_difference": 0.075, "mean_absolute_difference_as_percent_of_the_mean_size": 10.6, "mean_absolute_difference_in_changes_between_members_as_percent_of_their_mean_size": 40.7}, "RPBE against r²SCAN+rVV10": {"on_each_member's_sign": {"agree": 2, "disagree": 0}, "on_each_pair's_order": {"agree": 0, "disagree": 1}, "mean_difference": 0.33, "mean_absolute_difference_as_percent_of_the_mean_size": 56.7, "mean_absolute_difference_in_changes_between_members_as_percent_of_their_mean_size": 296.3}}}]}